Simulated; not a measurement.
{"material": "P6/mmm TaB₂(10-11) on Ia-3 Gd₂O₃(110)", "family": "metals on semiconductors and insulators", "design": {"substrate": "Gd2O3", "film": "TaB2", "fit": 1}, "method": "One abrupt interface between two stoichiometric slabs in vacuum, at 0 K, with the film strained to the substrate. Indices are on the axes of each space group's standard setting. Each crystal was relaxed beforehand in r²SCAN+rVV10 in VASP. The learned potential PET-MAD ranked its faces and endings, and with D3 chose the arrangement, and but for magnetic metals and some other magnets set the film's thinning and inner displacements and each slab's far face, which DFT holds as they are. r²SCAN+rVV10 in our DFT code (PAW, 480 eV, dipole correction) relaxed up to 6 Å on each side of the interface, and the same atoms of each slab alone, for up to three pairs of endings. The values are those of the pair with the highest work of separation less the cost of its two cuts, which is the potential's less what the bare slabs gain in DFT. Band edges are those of the unstrained bulk crystals in HSE06, plus any spin–orbit shift from r²SCAN in VASP, lined up by the atoms' potentials in each slab's middle, and followed to the interface along any field there.", "check_against_measurements": {"summary": "The barriers were compared with published measurements on 249 pairs, whatever face was measured and with a pair's two barriers related by its measured gap, and were 0.45 eV off for electrons and 0.53 for holes (root mean square), with the largest misses on wide gaps. Their differences between two substrates under one metal beat predicting none, though for electrons only narrowly without the gaps of over 5 eV, but those between two metals on one substrate didn't: they were 0.44 eV off against 0.38, though 70% of those measured at 0.2 eV or more had the right sign. The works were compared with those of 62 pairs, mostly from liquid drops on ceramics or glass and then raised by 28% (the median by which the solid metals' calculated surface energies exceed their liquids' measured surface tensions), and were 0.76 J/m² too high on average, most of all on nitrides, SiC and diamond, and their differences were worse than predicting none (1.04 against 0.54 J/m²). The dipole is unchecked. Where two metals' barriers were calculated to differ by 0.65 eV or more, the measured difference was typically a third of that, so a ranking of metals is the calculation's, and may not hold in real contacts. The 25 electron barriers that were calculated at 0.6 eV or less, with 1.5 eV or more for holes, were 0.5 eV too low on average. About a fifth of the library was added after this comparison: most of its magnets, ordered alloys and semimetals, every crystal of over 24 atoms, and those with Pr, Nd or a noble gas. Eleven electron barriers with those metals, seven of them Cr's, were then 0.77 eV off, or 0.43 without Cr on BN, which was 2.2 eV too low. Three more were stopped unfinished.", "properties": {"electron barrier": {"bar": "missed, with an error in a change of substrate of 0.63 eV, against a bar of 0.40 and 1.31 for predicting no change", "least_change_taken_as_resolved": "0.65 eV"}, "hole barrier": {"bar": "missed, with an error in a change of substrate of 0.80 eV, against a bar of 0.40 and 1.71 for predicting no change", "least_change_taken_as_resolved": "0.8 eV"}}, "failed": {"a barrier's change between two metals on one substrate": "an error of 0.44 eV, against a bar of 0.40 and 0.38 for predicting no change", "work of separation": "an error in a change of 1.04 J/m², against a bar of 0.45 and 0.54 for predicting no change"}}, "known_limit": "Against measurements of liquid metals on crystals with a gap, this method's works of separation did worse than predicting no change. They are those of ideal, clean faces, and can be many times the measured ones, above all on diamond, SiC and nitrides. Where our DFT code holds a lanthanide's 4f shell in the core, it uses pslibrary's PAW files with an added f projector. That projector was set by agreement with VASP, so a repeat in VASP isn't wholly independent.", "warnings": ["The 4f electrons of Gd are held in the core, as for a trivalent atom, by pslibrary's PAW files with an added f projector that was set by agreement with VASP.", "Only those faces of Gd₂O₃ that have small cells were tried, so it may have one of lower energy.", "Nothing tests how far the two crystals would react in time, or whether this interface could be grown. Other faces, endings or oxygen contents can give very different values."], "substrate": {"formula": "Gd2O3", "space_group": "Ia-3", "lattice_lengths_A": [10.717, 10.717, 10.717], "face": "(110)", "cells_in_the_ending": 1, "outer_planes_before_relaxing": "Gd₃O₃, GdO₃ at 0.4 Å, GdO₃ at 1.9 Å, Gd₃O₂ at 2.2 Å", "on_the_relaxed_bare_face": "each element's outermost atom lies at a depth of 0.0 Å for O and 0.0 Å for Gd", "hse06_gap_eV": 5.39, "r2scan_rvv10_gap_without_spin_orbit_coupling_eV": 4.34, "spin_orbit_coupling_included": true, "bare_ionisation_energy_eV": 5.69, "bare_electron_affinity_eV": 0.3}, "film": {"formula": "TaB2", "space_group": "P6/mmm", "lattice_lengths_A": [3.082, 3.082, 3.31], "face": "(10-11)", "cells_in_the_ending": 1, "outer_planes_before_relaxing": "B, Ta at 0.3 Å, B at 0.7 Å, B at 2.1 Å", "on_the_relaxed_bare_face": "each element's outermost atom lies at a depth of 0.0 Å for B and 0.4 Å for Ta", "note": "The lattice lengths are the unstrained crystal's, and the bare levels the strained film's.", "bare_work_function_eV": 4.54}, "fit": "6 cells of TaB₂(10-11) on 1 of Gd₂O₃(110), with [1-210] along [1-1-1], in 81.2 Å² and 208 atoms; the film is strained by +2.9% and +0.4% in the plane and −0.2% along its normal", "values": {"electron_barrier_eV": 1.92, "hole_barrier_eV": 3.47, "work_of_separation_J_per_m2": 1.35, "shortest_distance_across_A": 1.47, "interface_dipole_eV": 2.32}, "standard_errors": {"work_of_separation_J_per_m2": 0.02, "electron_barrier_eV": 0.15, "hole_barrier_eV": 0.15, "interface_dipole_eV": 0.05, "shortest_distance_across_A": 0.01}, "definitions": {"electron_barrier_eV": "The substrate's conduction edge less the Fermi level.", "hole_barrier_eV": "The Fermi level less the substrate's valence edge.", "work_of_separation_J_per_m2": "The energy to part the interface into two relaxed slabs, with the film still strained.", "shortest_distance_across_A": "The shortest distance between an atom of the substrate and one of the film.", "interface_dipole_eV": "How far joining raises the film's levels against the substrate's, from where a common vacuum level puts them.", "standard_errors": "Rough allowances for tied endings, a field in a slab, charge in r²SCAN's bands or a semimetal's gap on the k-mesh. They aren't statistical, and leave out the method's own error."}, "search": ["the learned potential PET-MAD, with D3's dispersion, relaxed 64 placings of 2 pairs of endings, and has a work of separation of 1.52 J/m² for this one", "Gd₂O₃ ends, before relaxing and in one cell of its face, in Gd₃O₃, GdO₃ at 0.4 Å, GdO₃ at 1.9 Å, Gd₃O₂ at 2.2 Å", "TaB₂ ends, before relaxing and in one cell of its face, in B, Ta at 0.3 Å, B at 0.7 Å, B at 2.1 Å", "the potential has no spin, and was given Y in place of Gd"], "other_endings": ["in the same DFT with Gd₂O₃ ending in GdO₃, Gd₃O₂ at 0.4 Å, O at 0.6 Å, Gd₃O₃ at 2.1 Å, which ranks 0.03 J/m² behind: electron barrier 1.62 eV, hole barrier 3.77 eV, dipole +2.41 eV and work of separation 1.32 J/m², with a bare ionisation energy of 5.90 eV for Gd₂O₃ and B–O nearest across (its joined cell's furthest atom, of O, moved 0.46 Å)", "another pair of endings ties with the first, in this ranking or in the potential's alone, so its values could have come first"], "bonding": "shortest distance across 1.47 Å (B–O, the film's atom first); contacts within 1.17 times their covalent radii and 0.7 Å of both atoms' shortest: B–O 1.2 per nm² at 1.47 Å, Ta–O 3.7 per nm² at 2.02–2.33 Å, B–Gd 11.1 per nm² at 2.51–3.26 Å, Ta–Gd 2.5 per nm² at 3.04–3.06 Å", "structure": {"cell_A": [[9.281, 0.0, 0.0], [-3.094, 8.75, 0.0], [0.0, 0.0, 43.2]], "symbols": "O Gd O O Gd Gd O O Gd O Gd O O O Gd Gd O O O Gd O Gd O O Gd Gd O O Gd O Gd O O O Gd Gd O O O Gd O Gd O O Gd Gd O O Gd O Gd O O O Gd Gd O O O Gd O Gd O O Gd Gd O O Gd O Gd O O O Gd Gd O O O Gd O Gd O O Gd Gd O O Gd O Gd O O O Gd Gd O O O Gd B Ta B B Ta B B Ta B B Ta B B Ta B B Ta B B Ta B B Ta B B Ta B B Ta B B Ta B B Ta B B Ta B B Ta B B Ta B B Ta B B Ta B B Ta B B Ta B B Ta B B Ta B B Ta B B Ta B B Ta B B Ta B B Ta B B Ta B B Ta B B Ta B B Ta B B Ta B B Ta B B Ta B B Ta B B Ta B B Ta B", "substrate_atoms": 100, "positions_from_the_learned_potential_A": [[0.88, 4.3, 6.53], [4.34, 0.21, 6.73], [3.85, 2.33, 6.59], [6.72, 5.98, 6.76], [1.56, 2.26, 6.9], [4.66, 6.6, 6.92], [2.48, 7.08, 6.81], [-0.64, 2.02, 7.1], [-1.24, 4.23, 7.06], [2.29, 0.02, 7.13], [1.75, 5.41, 8.22], [5.31, 7.93, 8.43], [5.32, 0.85, 8.51], [4.09, 5.29, 8.5], [4.47, 3.04, 8.6], [-1.75, 7.35, 8.51], [6.68, 3.42, 8.73], [2.13, 3.16, 8.8], [-0.47, 5.47, 8.74], [7.56, 1.28, 8.83], [-0.74, 8.64, 10.14], [4.43, 6.73, 10.27], [2.1, 6.54, 10.22], [-0.47, 2.34, 10.4], [-1.54, 4.38, 10.48], [4.63, 0.0, 10.49], [6.66, 6.42, 10.54], [4.1, 2.22, 10.72], [1.75, 2.04, 10.71], [6.93, 0.08, 10.8], [-1.35, 7.52, 12.08], [6.68, 3.27, 12.15], [4.1, 5.64, 12.17], [-0.49, 5.32, 12.25], [1.74, 5.74, 12.32], [7.93, 1.37, 12.32], [2.08, 3.5, 12.39], [0.86, 7.94, 12.47], [0.86, 0.82, 12.49], [4.45, 3.42, 12.56], [3.95, 8.74, 13.9], [7.54, 4.51, 13.98], [-2.35, 6.8, 13.99], [3.83, 1.87, 14.12], [4.64, 6.56, 14.22], [1.55, 2.19, 14.22], [-0.74, 2.5, 14.31], [2.35, 6.32, 14.44], [1.74, 8.61, 14.45], [5.33, 4.38, 14.53], [7.93, 0.96, 15.87], [2.24, 3.55, 15.94], [-0.86, 5.19, 15.96], [1.01, 0.88, 16.04], [-1.74, 7.38, 16.11], [4.45, 3.01, 16.11], [0.49, 7.81, 16.18], [5.18, 7.49, 16.26], [5.7, 1.11, 16.28], [1.35, 5.61, 16.35], [5.45, 4.3, 17.68], [1.35, 2.32, 17.77], [8.27, 2.14, 17.78], [2.6, 6.7, 17.91], [4.64, 0.0, 18.0], [-1.55, 4.38, 18.0], [3.58, 2.05, 18.1], [-2.08, 6.61, 18.23], [4.83, 6.43, 18.24], [0.74, 4.45, 18.32], [4.84, 3.15, 19.61], [0.49, 7.63, 19.7], [1.04, 1.24, 19.72], [5.71, 0.95, 19.72], [7.9, 1.35, 19.82], [1.77, 5.75, 19.83], [5.2, 7.86, 20.0], [7.06, 3.56, 20.08], [3.97, 5.2, 19.99], [-1.74, 7.79, 20.06], [0.94, 4.38, 21.43], [4.49, 0.1, 21.44], [3.8, 2.31, 21.49], [6.97, 6.19, 21.67], [1.59, 2.17, 21.71], [4.63, 6.46, 21.76], [2.39, 6.87, 21.82], [-0.62, 1.99, 21.81], [-1.21, 4.2, 22.01], [2.21, 0.0, 22.07], [1.89, 5.27, 23.32], [5.41, 7.74, 23.72], [5.88, 0.96, 22.85], [3.98, 4.77, 22.95], [4.9, 2.86, 23.39], [-1.75, 7.36, 23.46], [7.05, 3.33, 23.86], [1.1, 3.19, 23.92], [-0.46, 5.55, 23.83], [7.84, 1.13, 23.6], [-0.65, 5.9, 36.67], [-2.2, 7.72, 36.28], [7.08, 5.24, 36.34], [7.08, 4.1, 34.65], [-0.65, 5.96, 34.29], [-0.65, 3.5, 33.97], [-2.2, 6.7, 32.59], [7.08, 4.22, 32.24], [-0.65, 6.13, 31.9], [-0.65, 4.98, 30.52], [-2.2, 6.89, 30.17], [7.09, 4.41, 29.82], [-0.66, 7.63, 28.48], [-0.65, 5.15, 28.05], [-2.2, 7.02, 27.73], [7.11, 5.93, 26.13], [-0.61, 7.87, 26.23], [-0.6, 5.57, 25.3], [0.89, 1.53, 36.67], [-0.65, 3.35, 36.28], [8.63, 0.87, 36.34], [5.53, 8.47, 34.65], [0.89, 1.59, 34.29], [-2.2, 7.87, 33.97], [-0.65, 2.32, 32.59], [5.53, 8.6, 32.24], [0.89, 1.76, 31.9], [0.89, 0.61, 30.52], [-0.65, 2.51, 30.16], [8.63, 0.03, 29.83], [0.88, 3.26, 28.41], [0.87, 0.78, 28.12], [-0.64, 2.7, 27.69], [8.64, 1.51, 26.25], [0.97, 3.36, 25.87], [0.9, 0.85, 25.74], [5.53, 5.9, 36.67], [3.99, 7.72, 36.28], [3.99, 5.24, 36.34], [3.99, 4.1, 34.65], [5.53, 5.96, 34.29], [5.53, 3.5, 33.97], [3.99, 6.7, 32.59], [3.99, 4.22, 32.24], [5.53, 6.13, 31.9], [5.53, 4.98, 30.52], [3.99, 6.9, 30.17], [3.99, 4.42, 29.83], [5.54, 7.62, 28.43], [5.55, 5.16, 28.13], [4.0, 7.04, 27.76], [3.99, 5.93, 26.19], [5.5, 7.77, 26.03], [5.53, 5.27, 25.77], [7.08, 1.53, 36.67], [5.53, 3.35, 36.28], [5.53, 0.87, 36.34], [2.44, 8.47, 34.65], [7.08, 1.59, 34.29], [3.99, 7.87, 33.97], [5.53, 2.32, 32.59], [2.44, 8.6, 32.24], [7.08, 1.76, 31.9], [7.08, 0.61, 30.52], [5.54, 2.53, 30.17], [5.53, 0.04, 29.84], [7.1, 3.26, 28.42], [7.1, 0.78, 28.15], [5.55, 2.68, 27.76], [5.52, 1.55, 26.2], [7.04, 3.43, 25.97], [7.06, 0.86, 25.91], [2.44, 5.9, 36.67], [0.89, 7.72, 36.28], [0.89, 5.24, 36.34], [0.89, 4.1, 34.65], [2.44, 5.96, 34.29], [2.44, 3.5, 33.97], [0.89, 6.7, 32.59], [0.89, 4.22, 32.24], [2.44, 6.13, 31.9], [2.44, 4.98, 30.52], [0.89, 6.88, 30.18], [0.89, 4.41, 29.82], [2.44, 7.64, 28.46], [2.42, 5.17, 28.13], [0.89, 7.03, 27.79], [0.89, 5.94, 26.23], [2.42, 7.81, 26.17], [2.44, 5.32, 25.82], [3.99, 1.53, 36.67], [2.44, 3.35, 36.28], [2.44, 0.87, 36.34], [-0.65, 8.47, 34.65], [3.99, 1.59, 34.29], [0.89, 7.87, 33.97], [2.44, 2.32, 32.59], [-0.65, 8.6, 32.24], [3.99, 1.76, 31.9], [3.99, 0.61, 30.52], [2.43, 2.52, 30.18], [2.44, 0.04, 29.84], [3.98, 3.26, 28.47], [3.99, 0.83, 28.13], [2.41, 2.66, 27.76], [2.44, 1.54, 26.21], [3.98, 3.45, 26.22], [3.98, 0.93, 25.71]], "relaxed_positions_A": [[0.88, 4.3, 6.53], [4.34, 0.21, 6.73], [3.85, 2.33, 6.59], [6.72, 5.98, 6.76], [1.56, 2.26, 6.9], [4.66, 6.6, 6.92], [2.48, 7.08, 6.81], [-0.64, 2.02, 7.1], [-1.24, 4.23, 7.06], [2.29, 0.02, 7.13], [1.75, 5.41, 8.22], [5.31, 7.93, 8.43], [5.32, 0.85, 8.51], [4.09, 5.29, 8.5], [4.47, 3.04, 8.6], [-1.75, 7.35, 8.51], [6.68, 3.42, 8.73], [2.13, 3.16, 8.8], [-0.47, 5.47, 8.74], [7.56, 1.28, 8.83], [-0.74, 8.64, 10.14], [4.43, 6.73, 10.27], [2.1, 6.54, 10.22], [-0.47, 2.34, 10.4], [-1.54, 4.38, 10.48], [4.63, 0.0, 10.49], [6.66, 6.42, 10.54], [4.1, 2.22, 10.72], [1.75, 2.04, 10.71], [6.93, 0.08, 10.8], [-1.35, 7.52, 12.08], [6.68, 3.27, 12.15], [4.1, 5.64, 12.17], [-0.49, 5.32, 12.25], [1.74, 5.74, 12.32], [7.93, 1.37, 12.32], [2.08, 3.5, 12.39], [0.86, 7.94, 12.47], [0.86, 0.82, 12.49], [4.45, 3.42, 12.56], [3.95, 8.74, 13.9], [7.54, 4.51, 13.98], [-2.35, 6.8, 13.99], [3.83, 1.87, 14.12], [4.64, 6.56, 14.22], [1.55, 2.19, 14.22], [-0.74, 2.5, 14.31], [2.35, 6.32, 14.44], [1.74, 8.61, 14.45], [5.33, 4.38, 14.53], [7.93, 0.96, 15.87], [2.24, 3.55, 15.94], [-0.86, 5.19, 15.96], [1.01, 0.88, 16.04], [-1.74, 7.38, 16.11], [4.45, 3.01, 16.11], [0.49, 7.81, 16.18], [5.18, 7.49, 16.26], [5.7, 1.11, 16.28], [1.35, 5.61, 16.35], [5.45, 4.3, 17.68], [1.35, 2.32, 17.77], [8.27, 2.14, 17.78], [2.6, 6.7, 17.91], [4.64, 0.0, 18.0], [-1.55, 4.38, 18.0], [3.58, 2.05, 18.1], [-2.08, 6.61, 18.23], [4.83, 6.43, 18.24], [0.74, 4.45, 18.32], [4.84, 3.15, 19.67], [0.49, 7.62, 19.72], [1.06, 1.27, 19.76], [5.7, 0.94, 19.75], [7.91, 1.35, 19.88], [1.77, 5.74, 19.89], [5.2, 7.85, 20.02], [7.05, 3.57, 20.11], [3.97, 5.21, 20.03], [-1.74, 7.79, 20.12], [0.92, 4.4, 21.5], [4.51, 0.1, 21.5], [3.85, 2.32, 21.55], [6.98, 6.22, 21.74], [1.62, 2.2, 21.79], [4.62, 6.49, 21.88], [2.37, 6.85, 21.9], [-0.62, 1.98, 21.86], [-1.23, 4.2, 22.11], [2.23, 0.01, 22.13], [1.86, 5.25, 23.44], [5.43, 7.72, 23.86], [5.99, 0.96, 22.88], [3.98, 4.74, 23.02], [4.92, 2.82, 23.53], [-1.71, 7.37, 23.56], [7.04, 3.33, 23.99], [1.06, 3.15, 24.02], [-0.51, 5.52, 23.96], [7.94, 1.17, 23.74], [-0.67, 5.9, 36.82], [-2.21, 7.73, 36.43], [7.07, 5.25, 36.49], [7.07, 4.1, 34.8], [-0.67, 5.97, 34.44], [-0.67, 3.5, 34.12], [-2.21, 6.7, 32.74], [7.07, 4.22, 32.39], [-0.67, 6.13, 32.05], [-0.67, 4.98, 30.67], [-2.23, 6.88, 30.33], [7.07, 4.4, 29.98], [-0.68, 7.61, 28.62], [-0.68, 5.13, 28.25], [-2.23, 7.01, 27.89], [7.08, 5.87, 26.24], [-0.64, 7.81, 26.38], [-0.63, 5.46, 25.42], [0.88, 1.53, 36.82], [-0.67, 3.35, 36.43], [8.61, 0.87, 36.49], [5.52, 8.48, 34.8], [0.88, 1.59, 34.44], [-2.22, 7.87, 34.12], [-0.67, 2.33, 32.74], [5.52, 8.6, 32.39], [0.88, 1.76, 32.05], [0.88, 0.61, 30.67], [-0.68, 2.51, 30.33], [8.62, 0.02, 29.99], [0.86, 3.24, 28.56], [0.85, 0.75, 28.28], [-0.67, 2.68, 27.86], [8.61, 1.48, 26.37], [0.93, 3.31, 26.03], [0.88, 0.83, 25.91], [5.52, 5.9, 36.82], [3.97, 7.73, 36.43], [3.97, 5.25, 36.49], [3.97, 4.1, 34.8], [5.52, 5.97, 34.44], [5.52, 3.5, 34.12], [3.97, 6.7, 32.74], [3.97, 4.22, 32.39], [5.52, 6.13, 32.05], [5.52, 4.98, 30.67], [3.96, 6.88, 30.33], [3.97, 4.4, 29.98], [5.52, 7.6, 28.59], [5.53, 5.15, 28.29], [3.98, 7.01, 27.92], [3.97, 5.88, 26.27], [5.48, 7.72, 26.19], [5.5, 5.23, 25.91], [7.07, 1.53, 36.82], [5.52, 3.35, 36.43], [5.52, 0.87, 36.49], [2.43, 8.48, 34.8], [7.07, 1.59, 34.44], [3.97, 7.87, 34.12], [5.52, 2.33, 32.74], [2.43, 8.6, 32.39], [7.07, 1.76, 32.05], [7.07, 0.61, 30.67], [5.51, 2.52, 30.35], [5.52, 0.03, 29.99], [7.07, 3.24, 28.58], [7.07, 0.74, 28.3], [5.54, 2.66, 27.91], [5.5, 1.53, 26.34], [7.05, 3.4, 26.15], [7.03, 0.83, 26.05], [2.43, 5.9, 36.82], [0.88, 7.73, 36.43], [0.88, 5.25, 36.49], [0.88, 4.1, 34.8], [2.43, 5.97, 34.44], [2.43, 3.5, 34.12], [0.88, 6.7, 32.74], [0.88, 4.22, 32.39], [2.43, 6.13, 32.05], [2.43, 4.98, 30.67], [0.87, 6.89, 30.34], [0.87, 4.39, 29.98], [2.42, 7.62, 28.6], [2.39, 5.15, 28.28], [0.87, 7.01, 27.93], [0.86, 5.89, 26.34], [2.41, 7.78, 26.33], [2.42, 5.25, 25.97], [3.97, 1.53, 36.82], [2.43, 3.35, 36.43], [2.43, 0.87, 36.49], [-0.67, 8.48, 34.8], [3.97, 1.59, 34.44], [0.88, 7.87, 34.12], [2.43, 2.33, 32.74], [-0.67, 8.6, 32.39], [3.97, 1.76, 32.05], [3.97, 0.61, 30.67], [2.42, 2.5, 30.34], [2.43, 0.03, 29.99], [3.96, 3.25, 28.6], [3.97, 0.8, 28.29], [2.39, 2.64, 27.93], [2.41, 1.49, 26.35], [3.95, 3.4, 26.37], [3.96, 0.92, 25.85]], "largest_force_eV_per_A": 0.016}, "run_times": ["structure search with the learned potential PET-MAD and D3 (208 atoms): 551 s on 16 vCPUs (AMD EPYC).", "r²SCAN+rVV10 potentials and edges of a bulk crystal in our DFT code (40 atoms): 15 s on 16 vCPUs (AMD EPYC).", "HSE06 band edges of a bulk crystal in our DFT code (40 atoms): 206 s on 60 vCPUs (AMD EPYC).", "r²SCAN+rVV10 relaxation of a slab in our DFT code, 5 runs (100 to 208 atoms): 282 to 4,031 s each on 16 vCPUs (AMD EPYC).", "r²SCAN+rVV10 single point of a slab in our DFT code, 4 runs (100 to 208 atoms): 213 to 4,641 s each on 16 vCPUs (AMD EPYC).", "r²SCAN+rVV10 relaxation of a slab in our DFT code (108 atoms): 73 s on 16 vCPUs (AMD EPYC).", "r²SCAN+rVV10 single point of a slab in our DFT code (108 atoms): 63 s on 16 vCPUs (AMD EPYC)."]}